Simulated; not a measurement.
{"formula": "Ba7Sc(BO3)6", "space_group": "R-3", "property": "band gap", "method": {"name": "HSE06, without phonons or spin–orbit coupling", "program": "dft", "known_error": "In our tests HSE06 and r²SCAN disagreed on which magnets are half-metals, as on Co₂MnSi and Co₂FeSi, and we have no test of one spin's gap against measurement."}, "notes": ["HSE06 exaggerates a metal's splitting of the spins, and can make a half-metal of one that really has no such gap, or no moments.", "The calculation keeps the crystal's symmetry, so it could miss a gap that needs orbitals or charges to order, or atoms to pair.", "The remaining notes are on the crystal's structure and ground state.", "Without a U, r²SCAN can turn an insulating oxide or halide with moments into a metal.", "r²SCAN can give a metal moments that are too large, or that the real one lacks, and can choose the wrong order."], "caution": "The crystal's structure or ground state is in some doubt; see the notes after the results.", "structure": {"cell": {"a": 13.128, "c": 9.672}, "sites": [["Ba", "3a", 0, 0, 0], ["Ba", "18f", 0.0434, 0.4691, 0.3052], ["Sc", "3b", 0, 0, 0.5], ["B", "18f", 0.058, 0.1952, 0.2504], ["O", "18f", 0.0026, 0.2532, 0.2019], ["O", "18f", 0.0397, 0.153, 0.3857], ["O", "18f", 0.0452, 0.8661, 0.168]], "relaxed_in": "r²SCAN", "starting_structure": "a guess, made by putting other elements into another crystal's structure, and relaxing or resizing it with learned potentials"}, "values": {"band_gap_eV": 0.0, "gap_of_one_spin_eV": 6.31}, "ground_state": {"method": "r²SCAN", "program": "dft", "energy_above_hull_meV_per_atom": 9, "band_gap_eV": 0.0, "magnetic_order": "ferromagnetic", "kind_of_order_is_decided_in_this_method": false}, "notes_on_the_results": {"notes": ["It is a half-metal in HSE06: the majority spin has a gap of 6.31 eV, with the Fermi level about 0.5 eV above the gap's lower edge.", "In r²SCAN it is a half-metal too.", "The remaining notes are on the crystal's structure and ground state.", "The magnetic order is undecided, since no order with opposed spins was tried.", "The ground state's Fermi level lies less than 0.1 eV below a gap of about 4.8 eV, with 1 hole between them for every 32 atoms. A functional without exact exchange, or a high symmetry, can spread out a carrier that the real crystal traps."]}, "run_times": {"this_property": ["HSE06 single point with band energies (32 atoms, 28 k-points, bands at 7 k-points, spin-polarised): 13 min on 16 vCPUs (AMD EPYC)."]}}